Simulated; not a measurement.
{"subject": "Diffusion of Ge along the coincidence interface of Cu(111) with Si-terminated 3C-SiC(111)", "series": ["Solutes and the host's own atoms diffusing along the coincidence interface of Cu(111) with Si-terminated 3C-SiC(111), in which the moving element changes", "Diffusion of Ge along interfaces of Cu (fcc), in which the liner or cap changes"], "method": "Plane-wave PAW r²SCAN, at a cutoff of 450 eV, with no spin–orbit coupling, zero-point energy, tunnelling or entropy. The periodic cell has 163 sites and one defect, 9.1 Å from its images. Its size is fixed, as are the atoms at its second interface, 14.4 Å away through the Cu and 10.3 Å on the other side. The perfect crystal's cell has 108 sites, and meshes that are about as dense. A learned potential proposed the defect's forms and the hops between them, some of several atoms at once, from 4.5 Å into the Cu, where heights are negative, to 1.0 Å beyond the interface. The guest wasn't tried on the sites of the SiC or inside that, where it may lie lower. An optimiser of ours then relaxed on r²SCAN's forces the forms that might be lowest, and the forms and saddles of the lowest routes, aiming at 0.03 eV/Å, on 6 k-points and with a Gaussian smearing of 0.25 eV. Those runs had no spin. It passed by those of the host's hops that the potential, corrected by the case's DFT results, put about 0.3 eV or more under their route's top. Hops in which atoms pass from site to site in a ring round the cell were left out. Each relaxed hop was traced from end to end, in steps that move no atom by more than about 1 Å, so a short one may have no points but its ends and its top. No frequencies were calculated. Each energy is a single point on 34 k-points, with a search for lower electronic states, extrapolated from a smearing of 0.15 eV. There the program solves a few k-points and interpolates to the rest, and the search's trials take a coarser mesh. The other methods are such single points on r²SCAN's deciding structures, on 34 k-points, scaled to their own volume of Cu: PBEsol (390 eV, lengths × 0.9964) and RPBE (390 eV, lengths × 1.0269). Lengths, charges and moments are r²SCAN's. A route is a chain of hops that carries Ge on without end, at least partly along the named direction, and its migration barrier is its highest point over that defect's lowest form. A guest and its vacancy or extra atom travel together, within about half the cell's width, so routes on which they part are left out. Each activation energy counts from the lowest state in its own cell, so where the interface binds the mover it can have a higher one than the crystal and still carry more. An activation energy adds the cost of forming that defect from the lowest state of Ge in the same cell, with the host's atoms taken from or given to the perfect crystal.", "known_errors": "In random cases without a gap, a second search, twice as hard and on another potential, changed the easiest direction's value by 0.03 eV on average (2% of the mean value), and by over 0.1 eV in 4 of 32, and the other direction's by 0.02 eV on average (1% of the mean value), and by over 0.1 eV in 3 of 32. In tests, mostly of metals' grain boundaries, a new search in a cell of about twice the area changed the easiest direction's value by 0.15 eV on average (8% of the mean value), and by over 0.1 eV in 7 of 12, and the other direction's by 0.13 eV on average (6% of the mean value), and by over 0.1 eV in 3 of 11. One ordered boundary or interface at 0 K isn't a real one, which is more disordered and has many routes.", "lab_check": "This sort missed its lab check, of activation energies along wires' interfaces. Differences between liners or caps were off by 0.39 eV, or 128% of their measured size. Real liners and caps are often amorphous, and ours are crystals.", "clean_interface": {"method": "r²SCAN", "surface_cells_of_wire_and_partner": [13, 9], "angle_between_their_shortest_lattice_vectors_deg": 13.9, "wire_strain_percent": 0, "partner_principal_strains_percent": [-1.4, -1.4], "wire_thickness_A": 14.4, "partner_thickness_A": 10.3, "wire_atoms_in_a_full_layer": 13, "wire_atoms_added_at_the_interface": 0, "wires_outer_layers": [{"atoms": 13, "spacing_from_the_partners_first_layer_A": 2.2}], "pairs_across_the_interface": {"Cu-C": {"shortest_A": 2.81}, "Cu-Si": {"shortest_A": 2.33, "within_2.92_A": {"pairs_per_nm2": 26.4, "mean_A": 2.55}}}, "work_of_separation_J_m2": 3.3, "work_of_parting_one_layer_within_the_wire_J_m2": 2.95, "found_by": "learned potentials' searches over translations and the number of the wire's atoms, with the lowest forms relaxed in r²SCAN. The orientation and termination were chosen, and the interface was kept sharp."}, "in_the_perfect_crystal": [{"defect": "Ge on a site", "searched": {"PET-MAD": {"starts": 5, "forms": 1}, "r²SCAN": {"forms": 1}}, "forms": [{"form": "A", "Ge": {"neighbours_A": {"Cu": [2.55, 2.55, 2.55, 2.55, 2.55, 2.55, 2.55, 2.55, 2.55, 2.55, 2.55, 2.55]}, "next_atom_beyond_those_A": 3.59, "Voronoi_volume_A3": 11.8, "from_the_nearest_Cu_site_A": 0.0, "Bader_charge_e": -0.04}, "over_the_lowest_form_eV": {"r²SCAN": 0.0}}], "lowest_form_over_the_lowest_state_of_Ge_here_eV": {"r²SCAN": 0.0, "PBEsol": 0.0, "RPBE": 0.0}}, {"defect": "Ge in place of Cu, with one Cu vacancy", "searched": {"PET-MAD": {"starts": 20, "forms": 6, "paths": 10}, "r²SCAN": {"forms": 1, "paths": 2, "further_tops_looked_at": 2}}, "forms": [{"form": "A", "Ge": {"neighbours_A": {"Cu": [2.5, 2.5, 2.5, 2.5, 2.54, 2.55, 2.58, 2.58, 2.58, 2.58, 2.6]}, "next_atom_beyond_those_A": 3.52, "Voronoi_volume_A3": 12.6, "from_the_nearest_Cu_site_A": 0.07, "Bader_charge_e": -0.03}, "emptiest_Cu_site_before_it_was_emptied": {"neighbours_A": {"Cu": [2.53, 2.53, 2.53, 2.53, 2.53, 2.53, 2.53, 2.53, 2.53, 2.53, 2.53, 2.53]}, "next_atom_beyond_those_A": 3.58, "Voronoi_volume_A3": 11.4}, "nearest_atom_to_that_site_now_A": 2.46, "Ge_to_that_A": 2.46, "over_the_lowest_form_eV": {"r²SCAN": 0.0}}], "lowest_form_over_the_lowest_state_of_Ge_here_eV": {"r²SCAN": 0.95, "PBEsol": 1.05, "RPBE": 0.84}, "main_hops": [{"hop": 1, "between_forms": ["A", "A"], "atoms_that_move_A": [["Ge", 2.38]], "Ge_at_the_top": {"neighbours_A": {"Cu": [2.33, 2.33, 2.33, 2.33, 2.75, 2.76, 2.76, 2.76]}, "next_atom_beyond_those_A": 3.33, "Voronoi_volume_A3": 14.6, "Bader_charge_e": 0.11}, "top_over_its_two_ends_eV": {"r²SCAN": [0.59, 0.59]}, "top_over_the_lowest_form_eV": {"r²SCAN": 0.59}}, {"hop": 2, "between_forms": ["A", "A"], "atoms_that_move_A": [["Cu", 2.5]], "Cu_at_the_top": {"neighbours_A": {"Cu": [2.32, 2.34, 2.35, 2.71, 2.71, 2.76, 2.76], "Ge": [2.34]}, "next_atom_beyond_those_A": 3.29, "Voronoi_volume_A3": 14.5, "Bader_charge_e": 0.08}, "top_over_its_two_ends_eV": {"r²SCAN": [0.8, 0.8]}, "top_over_the_lowest_form_eV": {"r²SCAN": 0.8}}], "lowest_route_in_any_direction": {"hops_in_a_repeat": 4, "repeat_A": 2.53, "highest_hop": 2, "migration_barrier_eV": {"r²SCAN": 0.8, "PBEsol": 0.82, "RPBE": 0.68}}}, {"defect": "Ge as an interstitial, or on a site beside an interstitial Cu atom", "not_calculated": "The learned potential put this defect's forms, and any routes that it found, over 1 eV above another's."}], "at_the_interface": [{"defect": "Ge on a site", "searched": {"PET-MAD": {"starts": 26, "forms": 10}, "r²SCAN": {"forms": 3}}, "forms": [{"form": "A", "Ge": {"height_A": -1.2, "neighbours_A": {"Si": [2.41], "Cu": [2.51, 2.52, 2.52, 2.55, 2.55, 2.55, 2.58, 2.58, 2.58]}, "next_atom_beyond_those_A": 3.45, "Voronoi_volume_A3": 12.6, "from_the_nearest_Cu_site_A": 0.03, "Bader_charge_e": -0.31}, "over_the_lowest_form_eV": {"r²SCAN": 0.0}}], "lowest_form_over_the_lowest_state_of_Ge_here_eV": {"r²SCAN": 0.0, "PBEsol": 0.0, "RPBE": 0.0}}, {"defect": "Ge in place of Cu, with one Cu vacancy", "searched": {"PET-MAD": {"starts": 240, "forms": 210, "paths": 529}, "r²SCAN": {"forms": 23, "paths": 19, "further_tops_looked_at": 34}}, "forms": [{"form": "A", "Ge": {"height_A": -1.21, "neighbours_A": {"Cu": [2.43, 2.49, 2.53, 2.56, 2.57, 2.58, 2.62, 2.64], "Si": [2.45]}, "next_atom_beyond_those_A": 3.33, "Voronoi_volume_A3": 14.2, "from_the_nearest_Cu_site_A": 0.2, "Bader_charge_e": -0.21}, "emptiest_Cu_site_before_it_was_emptied": {"height_A": -1.0, "neighbours_A": {"Cu": [2.47, 2.52, 2.52, 2.54, 2.56, 2.58, 2.6, 2.62, 2.62], "Si": [2.57, 2.69, 3.07], "C": [2.81]}, "next_atom_beyond_those_A": 3.63, "Voronoi_volume_A3": 12.4}, "nearest_atom_to_that_site_now_A": 2.29, "Ge_to_that_A": 2.29, "over_the_lowest_form_eV": {"r²SCAN": 0.0}}, {"form": "B", "Ge": {"height_A": -1.22, "neighbours_A": {"Si": [2.42], "Cu": [2.45, 2.48, 2.51, 2.55, 2.56, 2.56, 2.56, 2.6]}, "next_atom_beyond_those_A": 3.43, "Voronoi_volume_A3": 13.8, "from_the_nearest_Cu_site_A": 0.12, "Bader_charge_e": -0.3}, "emptiest_Cu_site_before_it_was_emptied": {"height_A": -1.16, "neighbours_A": {"Si": [2.39], "Cu": [2.47, 2.49, 2.52, 2.52, 2.53, 2.54, 2.54, 2.55, 2.57]}, "next_atom_beyond_those_A": 3.22, "Voronoi_volume_A3": 12.3}, "nearest_atom_to_that_site_now_A": 2.23, "Ge_to_that_A": 2.61, "over_the_lowest_form_eV": {"r²SCAN": 0.03}}, {"form": "C", "Ge": {"height_A": -1.21, "neighbours_A": {"Cu": [2.41, 2.48, 2.53, 2.56, 2.59, 2.61, 2.61, 2.62], "Si": [2.45]}, "next_atom_beyond_those_A": 3.24, "Voronoi_volume_A3": 14.2, "from_the_nearest_Cu_site_A": 0.23, "Bader_charge_e": -0.21}, "emptiest_Cu_site_before_it_was_emptied": {"height_A": -1.07, "neighbours_A": {"Cu": [2.47, 2.51, 2.51, 2.54, 2.55, 2.56, 2.57, 2.57, 2.58], "Si": [2.6, 2.74]}, "next_atom_beyond_those_A": 3.11, "Voronoi_volume_A3": 12.4}, "nearest_atom_to_that_site_now_A": 2.26, "Ge_to_that_A": 2.26, "over_the_lowest_form_eV": {"r²SCAN": 0.03}}, {"form": "D", "Ge": {"height_A": -3.06, "neighbours_A": {"Cu": [2.5, 2.51, 2.51, 2.52, 2.54, 2.54, 2.58, 2.58, 2.62, 2.63, 2.64]}, "next_atom_beyond_those_A": 3.51, "Voronoi_volume_A3": 12.8, "from_the_nearest_Cu_site_A": 0.12, "Bader_charge_e": -0.03}, "emptiest_Cu_site_before_it_was_emptied": {"height_A": -1.07, "neighbours_A": {"Cu": [2.47, 2.51, 2.51, 2.54, 2.55, 2.56, 2.57, 2.57, 2.58], "Si": [2.6, 2.74]}, "next_atom_beyond_those_A": 3.11, "Voronoi_volume_A3": 12.4}, "nearest_atom_to_that_site_now_A": 2.43, "Ge_to_that_A": 2.43, "over_the_lowest_form_eV": {"r²SCAN": 0.26}}, {"form": "E", "Ge": {"height_A": -3.16, "neighbours_A": {"Cu": [2.49, 2.5, 2.53, 2.54, 2.55, 2.55, 2.58, 2.58, 2.6, 2.61, 2.61]}, "next_atom_beyond_those_A": 3.48, "Voronoi_volume_A3": 12.8, "from_the_nearest_Cu_site_A": 0.08, "Bader_charge_e": -0.04}, "emptiest_Cu_site_before_it_was_emptied": {"height_A": -3.18, "neighbours_A": {"Cu": [2.49, 2.51, 2.52, 2.52, 2.52, 2.53, 2.53, 2.54, 2.54, 2.55, 2.57, 2.62]}, "next_atom_beyond_those_A": 3.51, "Voronoi_volume_A3": 11.5}, "nearest_atom_to_that_site_now_A": 2.38, "Ge_to_that_A": 2.47, "over_the_lowest_form_eV": {"r²SCAN": 0.42}}, {"form": "F", "Ge": {"height_A": -3.2, "neighbours_A": {"Cu": [2.5, 2.5, 2.5, 2.51, 2.53, 2.56, 2.56, 2.59, 2.59, 2.6, 2.71]}, "next_atom_beyond_those_A": 3.51, "Voronoi_volume_A3": 12.8, "from_the_nearest_Cu_site_A": 0.08, "Bader_charge_e": -0.04}, "emptiest_Cu_site_before_it_was_emptied": {"height_A": -3.16, "neighbours_A": {"Cu": [2.53, 2.53, 2.53, 2.53, 2.53, 2.53, 2.54, 2.54, 2.54, 2.54, 2.54, 2.54]}, "next_atom_beyond_those_A": 3.57, "Voronoi_volume_A3": 11.5}, "nearest_atom_to_that_site_now_A": 2.46, "Ge_to_that_A": 2.46, "over_the_lowest_form_eV": {"r²SCAN": 0.48}}], "lowest_form_over_the_lowest_state_of_Ge_here_eV": {"r²SCAN": 0.93, "PBEsol": 1.01, "RPBE": 0.83}, "main_hops": [{"hop": 1, "between_forms": ["one that isn't listed", "one that isn't listed"], "atoms_that_move_A": [["Cu", 2.6]], "Cu_at_the_top": {"height_A": -0.95, "neighbours_A": {"Cu": [2.3, 2.35, 2.8, 2.83], "Ge": [2.44], "Si": [2.48, 2.6], "C": [2.82]}, "next_atom_beyond_those_A": 3.16, "Voronoi_volume_A3": 15.6, "Bader_charge_e": 0.08}, "top_over_the_lowest_form_eV": {"r²SCAN": 0.93}}, {"hop": 2, "between_forms": ["E", "F"], "atoms_that_move_A": [["Ge", 2.4]], "Ge_at_the_top": {"height_A": -3.21, "neighbours_A": {"Cu": [2.31, 2.32, 2.36, 2.4, 2.67, 2.69, 2.69, 2.71]}, "next_atom_beyond_those_A": 3.27, "Voronoi_volume_A3": 14.4, "Bader_charge_e": 0.07}, "top_over_its_two_ends_eV": {"r²SCAN": [0.52, 0.47]}, "top_over_the_lowest_form_eV": {"r²SCAN": 0.95}}, {"hop": 3, "between_forms": ["one that isn't listed", "F"], "atoms_that_move_A": [["Cu", 2.49]], "Cu_at_the_top": {"height_A": -2.07, "neighbours_A": {"Cu": [2.33, 2.36, 2.39, 2.71, 2.74, 2.75, 2.78], "Ge": [2.36]}, "next_atom_beyond_those_A": 3.16, "Voronoi_volume_A3": 14.9, "Bader_charge_e": 0.07}, "top_over_the_lowest_form_eV": {"r²SCAN": 0.95}}, {"hop": 4, "between_forms": ["D", "E"], "atoms_that_move_A": [["Cu", 2.59]], "Cu_at_the_top": {"height_A": -2.06, "neighbours_A": {"Ge": [2.35], "Cu": [2.35, 2.35, 2.37, 2.58, 2.72, 2.73, 2.81]}, "next_atom_beyond_those_A": 3.26, "Voronoi_volume_A3": 14.9, "Bader_charge_e": 0.07}, "top_over_its_two_ends_eV": {"r²SCAN": [0.71, 0.54]}, "top_over_the_lowest_form_eV": {"r²SCAN": 0.96}}], "lowest_route_along_[-101]": {"hops_in_a_repeat": 27, "repeat_A": {"[-101]": 6.32, "[1-21]": 6.57}, "highest_hop": 4, "migration_barrier_eV": {"r²SCAN": 0.96, "PBEsol": 0.93, "RPBE": 0.78}}, "lowest_route_along_[1-21]": {"hops_in_a_repeat": 27, "repeat_A": {"[-101]": 6.32, "[1-21]": 6.57}, "highest_hop": 4, "migration_barrier_eV": {"r²SCAN": 0.96, "PBEsol": 0.93, "RPBE": 0.78}}}, {"defect": "Ge as an interstitial, or on a site beside an interstitial Cu atom", "not_calculated": "The learned potential put this defect's forms, and any routes that it found, over 1 eV above another's."}], "result": {"in the perfect crystal": {"carried_in_r²SCAN_by": "Ge in place of Cu, with one Cu vacancy", "activation_energy_eV": {"r²SCAN": 1.75, "PBEsol": 1.87, "RPBE": 1.52}}, "along [-101]": {"carried_in_r²SCAN_by": "Ge in place of Cu, with one Cu vacancy", "activation_energy_eV": {"r²SCAN": 1.89, "PBEsol": 1.94, "RPBE": 1.62}}, "along [1-21]": {"carried_in_r²SCAN_by": "Ge in place of Cu, with one Cu vacancy", "activation_energy_eV": {"r²SCAN": 1.89, "PBEsol": 1.94, "RPBE": 1.62}}, "segregation_energy_eV_negative_if_bound": {"r²SCAN": -0.45, "PBEsol": -0.33, "RPBE": -0.39}, "easiest_top_over_the_lowest_state_in_the_perfect_crystal_eV": {"r²SCAN": 1.44, "PBEsol": 1.61, "RPBE": 1.23}, "easiest_direction_less_the_perfect_crystal_eV": {"r²SCAN": 0.14, "PBEsol": 0.06, "RPBE": 0.1}, "agreement": "The methods agree on the sign. In r²SCAN, PBEsol and RPBE the activation energy is higher along the interface. They span 0.08 eV, or 57% of the largest.", "with_the_segregation_energy_counted": {"about": "That difference plus the segregation energy is the change in the activation energy of the flux of Ge, while it's dilute and in equilibrium with the perfect crystal. A strongly bound one soon fills its sites, and then gains less.", "easiest_direction_less_the_perfect_crystal_eV": {"r²SCAN": -0.31, "PBEsol": -0.27, "RPBE": -0.29}, "agreement": "The methods agree on the sign. In r²SCAN, PBEsol and RPBE that flux has a lower activation energy along the interface. They span 0.04 eV, or 13% of the largest."}, "log10_rates": {"about": "The common logarithm of (kT/h) exp(−E/kT), per second, with that activation energy as E. The prefactor is assumed, and entropies and correlation are left out, so it may be off by a few powers of ten.", "at_100_C": {"easiest direction": {"r²SCAN": -12.6, "PBEsol": -13.3, "RPBE": -9.0, "spread": 4.3}, "perfect crystal": {"r²SCAN": -10.7, "PBEsol": -12.4, "RPBE": -7.6, "spread": 4.8}}, "at_400_C": {"easiest direction": {"r²SCAN": -1.0, "PBEsol": -1.4, "RPBE": 1.0, "spread": 2.4}, "perfect crystal": {"r²SCAN": 0.0, "PBEsol": -0.9, "RPBE": 1.8, "spread": 2.7}}}}, "structures": {"of": "Ge in place of Cu, with one Cu vacancy, at the interface, relaxed in r²SCAN", "cell_A": [[8.8487, 2.1895, 0.0], [-6.3205, 6.5684, 0.0], [0.0, 0.0, 24.6907]], "interface_at_z_A": 12.35, "symbols": "Si Si Si Si Si Si Si Si Si C C C C C C C C C Cu Cu Cu Cu Cu Cu Cu Cu Cu Cu Cu Cu Cu Si Si Si Si Si Si Si Si Si C C C C C C C C C Si Si Si Si Si Si Si Si Si C C C C C C C C C Si Si Si Si Si Si Si Si Si C C C C C C C C C Cu Cu Cu Cu Cu Cu Cu Cu Cu Cu Cu Cu Cu Cu Cu Cu Cu Cu Cu Cu Cu Cu Cu Cu Cu Cu Cu Cu Cu Cu Cu Cu Cu Cu Cu Cu Cu Cu Cu Cu Cu Cu Cu Cu Cu Cu Cu Cu Cu Cu Cu Cu Cu Cu Cu Cu Cu Cu Cu Cu Cu Cu Cu Cu Cu Cu Cu Cu Cu Cu Cu Cu Cu Cu Cu Cu Ge", "lowest_form_A": [[-2.1, 2.19, 21.06], [-6.31, 6.56, 21.04], [0.85, 2.91, 21.06], [-4.21, 4.38, 21.06], [-3.35, 7.3, 21.06], [3.8, 3.65, 21.06], [-1.25, 5.11, 21.08], [5.92, 1.46, 21.06], [1.69, 5.83, 21.06], [-0.83, 3.4, 21.69], [1.28, 1.2, 21.67], [2.11, 4.13, 21.62], [-2.94, 5.59, 21.69], [4.23, 1.94, 21.62], [5.06, 4.87, 21.62], [0.01, 6.33, 21.69], [7.19, 2.69, 21.67], [2.94, 7.06, 21.67], [5.03, 4.46, 23.58], [3.69, 6.58, 23.55], [-6.31, 6.56, 23.5], [-1.25, 2.24, 23.5], [-2.57, 4.43, 23.49], [-3.74, 6.54, 23.5], [1.32, 2.08, 23.55], [-0.01, 4.31, 23.49], [-1.18, 6.58, 23.49], [3.9, 2.17, 23.58], [2.48, 4.3, 23.58], [1.23, 6.54, 23.5], [6.4, 2.28, 23.55], [2.93, 0.76, 13.45], [-1.27, 5.12, 13.43], [-0.44, 8.02, 13.48], [0.83, 2.95, 13.42], [1.69, 5.87, 13.52], [-6.32, 6.6, 13.46], [3.82, 3.64, 13.42], [-4.2, 4.38, 13.44], [6.75, 4.38, 13.45], [4.21, 1.95, 14.13], [-0.0, 6.33, 14.13], [7.16, 2.68, 14.11], [2.13, 4.15, 14.05], [2.97, 7.08, 14.11], [1.26, 1.25, 14.11], [5.07, 4.87, 14.1], [-2.95, 5.61, 14.1], [-0.85, 3.42, 14.12], [-2.95, 5.6, 16.0], [-0.84, 3.41, 16.0], [0.0, 6.33, 16.02], [1.26, 1.23, 16.0], [2.12, 4.14, 15.98], [2.96, 7.07, 16.0], [4.21, 1.95, 16.02], [5.06, 4.87, 16.0], [7.16, 2.68, 16.0], [-1.68, 6.82, 16.64], [0.43, 4.62, 16.63], [1.27, 7.54, 16.63], [2.53, 2.44, 16.63], [3.38, 5.36, 16.62], [-4.63, 6.1, 16.63], [5.48, 3.17, 16.64], [-2.53, 3.9, 16.63], [-0.42, 1.71, 16.63], [-2.52, 3.9, 18.53], [-0.42, 1.7, 18.52], [0.43, 4.62, 18.53], [-4.63, 6.09, 18.52], [2.53, 2.44, 18.53], [3.38, 5.35, 18.52], [-1.68, 6.81, 18.54], [5.48, 3.17, 18.53], [1.27, 7.54, 18.52], [-1.26, 5.11, 19.17], [0.85, 2.91, 19.15], [1.69, 5.84, 19.15], [-3.37, 7.3, 19.15], [3.8, 3.65, 19.14], [-4.21, 4.39, 19.15], [-0.41, 8.03, 19.16], [-2.1, 2.19, 19.15], [-6.31, 6.57, 19.14], [6.33, 3.65, 0.91], [5.06, 5.85, 0.9], [-5.04, 5.84, 0.9], [-0.0, 1.44, 0.9], [-1.27, 3.64, 0.88], [-2.5, 5.84, 0.88], [2.56, 1.45, 0.91], [1.26, 3.6, 0.9], [0.02, 5.8, 0.88], [5.11, 1.44, 0.9], [3.81, 3.64, 0.92], [2.54, 5.81, 0.91], [1.29, 8.0, 0.9], [7.61, 2.89, 2.97], [-2.51, 2.9, 2.97], [-3.76, 5.1, 2.96], [1.29, 0.71, 2.96], [0.02, 2.89, 2.96], [-1.24, 5.08, 2.95], [-2.49, 7.28, 2.96], [2.55, 2.89, 2.98], [1.29, 5.07, 2.96], [0.04, 7.27, 2.96], [5.09, 2.9, 2.98], [3.82, 5.09, 2.98], [2.56, 7.27, 2.96], [-2.49, 4.35, 5.04], [-3.75, 6.54, 5.03], [1.3, 2.15, 5.03], [0.03, 4.33, 5.03], [-1.22, 6.54, 5.02], [3.84, 2.15, 5.04], [2.56, 4.33, 5.03], [1.3, 6.52, 5.02], [6.36, 2.15, 5.03], [5.08, 4.35, 5.04], [3.83, 6.53, 5.03], [-6.28, 6.53, 5.02], [-1.24, 2.15, 5.03], [-1.23, 3.6, 7.1], [-2.47, 5.81, 7.09], [2.58, 1.42, 7.09], [1.31, 3.58, 7.1], [0.05, 5.78, 7.08], [5.12, 1.42, 7.1], [3.84, 3.6, 7.12], [2.57, 5.77, 7.08], [1.32, 7.97, 7.07], [6.35, 3.61, 7.09], [5.09, 5.8, 7.11], [-5.01, 5.8, 7.07], [0.03, 1.41, 7.07], [0.03, 2.84, 9.15], [-1.22, 5.04, 9.16], [-2.44, 7.27, 9.17], [2.59, 2.86, 9.2], [1.32, 5.0, 9.14], [0.07, 7.22, 9.13], [5.11, 2.87, 9.2], [3.84, 5.03, 9.2], [2.62, 7.22, 9.11], [7.62, 2.85, 9.11], [-2.51, 2.87, 9.18], [-3.71, 5.09, 9.13], [1.32, 0.69, 9.11], [1.28, 2.16, 11.22], [0.03, 4.26, 11.25], [-1.18, 6.46, 11.27], [3.84, 2.18, 11.38], [6.38, 2.03, 11.22], [5.1, 4.29, 11.35], [3.98, 6.55, 11.16], [-6.26, 6.5, 11.13], [-1.26, 2.08, 11.2], [-2.46, 4.33, 11.27], [-3.71, 6.62, 11.19], [1.46, 6.38, 11.14]], "top_of_the_easiest_route_A": [[-2.1, 2.19, 21.06], [-6.31, 6.56, 21.04], [0.85, 2.91, 21.06], [-4.21, 4.38, 21.06], [-3.35, 7.3, 21.06], [3.8, 3.65, 21.06], [-1.25, 5.11, 21.08], [5.92, 1.46, 21.06], [1.69, 5.83, 21.06], [-0.83, 3.4, 21.69], [1.28, 1.2, 21.67], [2.11, 4.13, 21.62], [-2.94, 5.59, 21.69], [4.23, 1.94, 21.62], [5.06, 4.87, 21.62], [0.01, 6.33, 21.69], [7.19, 2.69, 21.67], [2.94, 7.06, 21.67], [5.03, 4.46, 23.58], [3.69, 6.58, 23.55], [-6.31, 6.56, 23.5], [-1.25, 2.24, 23.5], [-2.57, 4.43, 23.49], [-3.74, 6.54, 23.5], [1.32, 2.08, 23.55], [-0.01, 4.31, 23.49], [-1.18, 6.58, 23.49], [3.9, 2.17, 23.58], [2.48, 4.3, 23.58], [1.23, 6.54, 23.5], [6.4, 2.28, 23.55], [2.95, 0.73, 13.47], [-1.29, 5.13, 13.41], [-0.41, 8.01, 13.44], [0.86, 2.91, 13.44], [1.72, 5.85, 13.47], [-6.3, 6.56, 13.45], [3.84, 3.65, 13.49], [-4.17, 4.38, 13.47], [6.77, 4.37, 13.44], [4.24, 1.94, 14.12], [0.02, 6.31, 14.09], [7.18, 2.67, 14.1], [2.13, 4.13, 14.09], [2.98, 7.06, 14.12], [1.27, 1.22, 14.12], [5.09, 4.87, 14.12], [-2.94, 5.61, 14.15], [-0.82, 3.42, 14.06], [-2.94, 5.6, 16.02], [-0.82, 3.41, 15.98], [0.02, 6.32, 16.0], [1.28, 1.22, 16.01], [2.13, 4.14, 16.01], [2.97, 7.06, 16.01], [4.23, 1.94, 16.02], [5.08, 4.86, 16.02], [7.18, 2.67, 15.99], [-1.66, 6.81, 16.64], [0.44, 4.62, 16.63], [1.28, 7.54, 16.62], [2.54, 2.43, 16.63], [3.39, 5.35, 16.63], [-4.62, 6.08, 16.65], [5.5, 3.16, 16.64], [-2.51, 3.89, 16.64], [-0.41, 1.71, 16.62], [-2.51, 3.89, 18.54], [-0.41, 1.7, 18.52], [0.43, 4.62, 18.53], [-4.62, 6.08, 18.53], [2.54, 2.43, 18.53], [3.38, 5.35, 18.53], [-1.67, 6.81, 18.54], [5.49, 3.16, 18.53], [1.28, 7.54, 18.52], [-1.25, 5.11, 19.17], [0.85, 2.91, 19.15], [1.69, 5.84, 19.15], [-3.36, 7.29, 19.15], [3.8, 3.65, 19.15], [-4.2, 4.38, 19.15], [-0.4, 8.03, 19.16], [-2.09, 2.19, 19.15], [-6.31, 6.57, 19.14], [6.31, 3.66, 0.91], [5.04, 5.86, 0.9], [-5.06, 5.85, 0.9], [-0.02, 1.45, 0.9], [-1.29, 3.65, 0.87], [-2.51, 5.85, 0.88], [2.55, 1.46, 0.91], [1.25, 3.62, 0.9], [0.01, 5.81, 0.88], [5.09, 1.45, 0.9], [3.79, 3.65, 0.92], [2.52, 5.82, 0.91], [1.28, 8.01, 0.9], [7.57, 2.91, 2.96], [-2.55, 2.92, 2.95], [-3.8, 5.12, 2.95], [1.25, 0.73, 2.96], [-0.02, 2.91, 2.96], [-1.27, 5.1, 2.94], [-2.52, 7.3, 2.96], [2.52, 2.91, 2.98], [1.26, 5.09, 2.97], [0.0, 7.28, 2.96], [5.05, 2.91, 2.98], [3.78, 5.11, 2.98], [2.52, 7.29, 2.96], [-2.56, 4.38, 5.01], [-3.81, 6.58, 5.02], [1.25, 2.18, 5.02], [-0.02, 4.36, 5.02], [-1.27, 6.56, 5.02], [3.79, 2.18, 5.04], [2.52, 4.36, 5.05], [1.26, 6.54, 5.03], [6.31, 2.17, 5.03], [5.04, 4.37, 5.04], [3.78, 6.56, 5.03], [-6.34, 6.55, 5.01], [-1.3, 2.18, 5.0], [-1.32, 3.63, 7.04], [-2.56, 5.86, 7.06], [2.52, 1.48, 7.1], [1.24, 3.64, 7.11], [-0.01, 5.81, 7.08], [5.06, 1.46, 7.1], [3.77, 3.65, 7.13], [2.49, 5.81, 7.12], [1.25, 7.98, 7.07], [6.29, 3.64, 7.09], [5.0, 5.82, 7.1], [-5.08, 5.84, 7.06], [-0.04, 1.43, 7.03], [-0.09, 2.79, 9.06], [-2.53, 7.35, 9.18], [2.47, 2.99, 9.2], [0.64, 4.69, 10.29], [0.05, 7.2, 9.17], [5.02, 2.92, 9.19], [3.71, 5.11, 9.22], [2.54, 7.3, 9.12], [7.53, 2.85, 9.1], [-2.61, 2.9, 9.18], [-3.83, 5.14, 9.15], [1.27, 0.76, 9.1], [1.2, 2.34, 11.18], [-1.15, 6.49, 11.3], [3.82, 2.2, 11.35], [2.65, 4.41, 11.48], [1.46, 6.66, 11.26], [6.33, 2.12, 11.19], [5.12, 4.38, 11.37], [3.92, 6.62, 11.23], [-6.26, 6.64, 11.12], [-1.28, 2.16, 11.18], [-2.45, 4.41, 11.3], [-3.76, 6.67, 11.21], [-1.36, 5.09, 9.12]]}, "run_times": ["search for forms and paths on the learned potential PET-MAD, 16 runs (107 to 163 atoms): 2 to 4,764 s each on 8 vCPUs (AMD EPYC, Intel Xeon).", "search for forms and paths on the learned potential PET-MAD, 2 runs (162 to 164 atoms): 2,622 to 6,724 s each on 16 vCPUs (AMD EPYC, Intel Xeon).", "force constants on the learned potential PET-MAD, from which DFT's optimiser starts, 17 runs (162 to 163 atoms): 50 to 213 s each on 8 vCPUs (AMD EPYC, Intel Xeon).", "r²SCAN relaxations of forms, paths and saddles in the DFT code, 22 runs (162 to 163 atoms): 11 to 218 s each on one H100.", "r²SCAN single point, with a search for lower electronic states, in the DFT code, 12 runs (107 to 163 atoms): 33 to 51 s each on one H100.", "PBEsol stresses of the perfect crystal, for its lattice, in the DFT code (1 atoms): 4 s on 16 vCPUs (AMD EPYC).", "PBEsol single point, with a search for lower electronic states, in the DFT code, 5 runs (162 to 163 atoms): 24 to 35 s each on one H100.", "RPBE stresses of the perfect crystal, for its lattice, in the DFT code (1 atoms): 5 s on 16 vCPUs (AMD EPYC).", "RPBE single point, with a search for lower electronic states, in the DFT code, 5 runs (162 to 163 atoms): 25 to 35 s each on one H100.", "r²SCAN single point, with a search for lower electronic states, in the DFT code, 4 runs (107 to 163 atoms): 30 to 45 s each on one H200.", "PBEsol single point, with a search for lower electronic states, in the DFT code (163 atoms): 28 s on one H200.", "RPBE single point, with a search for lower electronic states, in the DFT code (163 atoms): 33 s on one H200.", "r²SCAN relaxations of forms, paths and saddles in the DFT code, 4 runs (107 to 108 atoms): 124 to 272 s each on 8 vCPUs (AMD EPYC).", "PBEsol single point, with a search for lower electronic states, in the DFT code, 4 runs (107 to 108 atoms): 364 to 781 s each on 8 vCPUs (AMD EPYC, AMD EPYC 9755).", "RPBE single point, with a search for lower electronic states, in the DFT code, 4 runs (107 to 108 atoms): 389 to 667 s each on 8 vCPUs (AMD EPYC, AMD EPYC 9755).", "r²SCAN single point, with a search for lower electronic states, in the DFT code (108 atoms): 371 s on 16 vCPUs (AMD EPYC)."]}